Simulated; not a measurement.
{"series": "Adsorption of HfCl4 on wurtzite ZnO(10-10), beyond DFT", "what_changes": "how the surface is ended", "about": "These values are gathered from the members' own records, and the series may have further members that aren't given here. A pair of members is compared in the methods that have both. The methods disagree on it if two put it in opposite orders, each by more than any stated margin, and it's otherwise too close to tell if one is within that margin. Signs are counted likewise. A percentage is null where the mean size is within the margin. Agreement between methods doesn't show that they're right.", "quantities": [{"quantity": "adsorption energy, in eV", "methods_and_checks": ["Plane-wave PAW DFT, with one adsorbate in a periodic slab's cell. A learned potential proposed the poses, r²SCAN+rVV10 relaxed the best, and the other functionals took its lowest structure, which they relaxed again on metals and left as it was elsewhere, so another form may be lower in them. Each value is for the lowest structure found in which the adsorbate stays whole, counted from the clean slab and the free adsorbate, and is negative for binding. A member that reacted in every start, or in effect in its lowest structure, is missing. Reactions weren't searched for and no barrier was calculated, so a member with no remark on a lower product may be only metastable too. Members can also differ in their cell, as each one's coverage shows, and unlike surfaces in their slab's thickness and in how fully they're ended. The methods beyond DFT are single points on r²SCAN+rVV10's structures. The RPA takes the whole slab and PBEsol's orbitals, and rSE adds renormalised single excitations. A CCSD(T)-corrected value is RPA+rSE's on the slab, or failing that r²SCAN+rVV10's, plus CCSD(T)'s difference from it on a capped cluster."], "members": [{"member": "bare wurtzite ZnO(10-10)", "note": "0.7 per nm²; Hf bonded to the surface's O at 2.02 Å; in r²SCAN+rVV10 its class is unchecked against measurements; in RPA+rSE its class is unchecked against measurements", "RPA+rSE": -4.05, "RPA": -3.68, "r²SCAN+rVV10": -4.05, "rev-vdW-DF2": -3.44, "RPBE-D3": -3.36, "HSE06-D3": -4.24, "ωB97M-V": -4.22}, {"member": "fluorinated wurtzite ZnO(10-10), with 11.9 F per nm²", "note": "0.7 per nm²; Hf bonded to the surface's O at 2.08 Å, with 2 Zn–F bonds of the slab opened; counted from a metastable form of the clean slab; the search also met a lower product of a reaction, at -3.17 eV in r²SCAN+rVV10; in r²SCAN+rVV10 its class is unchecked against measurements; in RPA+rSE its class is unchecked against measurements", "RPA+rSE": -2.5, "RPA": -1.8, "r²SCAN+rVV10": -2.5, "rev-vdW-DF2": -1.54, "RPBE-D3": -0.88, "HSE06-D3": -2.16, "ωB97M-V": -2.48}, {"member": "hydroxylated wurtzite ZnO(10-10), with 3.0 terminal OH, 3.0 bridging OH and 3.0 H₂O per nm²", "note": "0.7 per nm²; Hf bonded to the surface's O at 2.08 Å, hydrogen-bonded, with 1 O–H bond of the slab opened; in r²SCAN+rVV10 its class is unchecked against measurements; in RPA+rSE its class is unchecked against measurements", "RPA+rSE": -2.38, "RPA": -1.94, "r²SCAN+rVV10": -2.37, "rev-vdW-DF2": -1.7, "RPBE-D3": -1.7, "HSE06-D3": -2.34, "ωB97M-V": -2.52}], "agreement": {"margin": 0.05, "all methods": {"on_each_member's_sign": {"agree": 3, "disagree": 0}, "on_each_pair's_order": {"agree": 2, "disagree": 1}}, "RPA against RPA+rSE": {"on_each_member's_sign": {"agree": 3, "disagree": 0}, "on_each_pair's_order": {"agree": 2, "disagree": 1}, "mean_difference": 0.503, "mean_absolute_difference_as_percent_of_the_mean_size": 16.9, "mean_absolute_difference_in_changes_between_members_as_percent_of_their_mean_size": 19.8}, "r²SCAN+rVV10 against RPA+rSE": {"on_each_member's_sign": {"agree": 3, "disagree": 0}, "on_each_pair's_order": {"agree": 3, "disagree": 0}, "mean_difference": 0.00333, "mean_absolute_difference_as_percent_of_the_mean_size": 0.1, "mean_absolute_difference_in_changes_between_members_as_percent_of_their_mean_size": 0.6}, "rev-vdW-DF2 against RPA+rSE": {"on_each_member's_sign": {"agree": 3, "disagree": 0}, "on_each_pair's_order": {"agree": 2, "disagree": 1}, "mean_difference": 0.75, "mean_absolute_difference_as_percent_of_the_mean_size": 25.2, "mean_absolute_difference_in_changes_between_members_as_percent_of_their_mean_size": 21.0}, "RPBE-D3 against RPA+rSE": {"on_each_member's_sign": {"agree": 3, "disagree": 0}, "on_each_pair's_order": {"agree": 2, "disagree": 1}, "mean_difference": 0.997, "mean_absolute_difference_as_percent_of_the_mean_size": 33.5, "mean_absolute_difference_in_changes_between_members_as_percent_of_their_mean_size": 56.3}, "HSE06-D3 against RPA+rSE": {"on_each_member's_sign": {"agree": 3, "disagree": 0}, "on_each_pair's_order": {"agree": 2, "disagree": 1}, "mean_difference": 0.0633, "mean_absolute_difference_as_percent_of_the_mean_size": 6.4, "mean_absolute_difference_in_changes_between_members_as_percent_of_their_mean_size": 31.7}, "ωB97M-V against RPA+rSE": {"on_each_member's_sign": {"agree": 3, "disagree": 0}, "on_each_pair's_order": {"agree": 2, "disagree": 0, "too_close_to_tell": 1}, "mean_difference": -0.0967, "mean_absolute_difference_as_percent_of_the_mean_size": 3.7, "mean_absolute_difference_in_changes_between_members_as_percent_of_their_mean_size": 11.4}}}]}